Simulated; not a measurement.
{"series": "Re clusters on monolayer WSe₂", "what_changes": "the number of atoms", "about": "These values are gathered from the members' own records, and the series may have further members that aren't given here. A pair of members is compared in the methods that have both. The methods disagree on it if two put it in opposite orders, each by more than any stated margin, and it's otherwise too close to tell if one is within that margin. Signs are counted likewise. A percentage is null where the mean size is within the margin. Agreement between methods doesn't show that they're right.", "quantities": [{"quantity": "heaped less flat, for the whole cluster (positive if flat is lower), in eV", "methods_and_checks": ["Slab DFT in our DFT code, on the lowest flat and heaped clusters that a search with learned potentials and DFT found. Each semilocal method relaxed those, and any hybrid's or VASP's values are single points. A positive binding is a gain. One that breaks or much stretches a bond of the slab counts as reacted, and is used only where no other was found, or where most clusters react. A cluster is heaped if an atom sits on top of others, or stands over 1.2 Å above one and clearly further from the slab, so an upright one counts. Any other is called flat, and can be tilted, puckered or even three-dimensional. Either may be a saddle. This method missed our own marks against measurements. In r²SCAN+rVV10, dimers' binding on metals had a median error of 47% (0.09 eV; always guessing the measured median gives 34%), too strong in 6 of 14, with the right sign in 10 of 11 changes over 0.1 eV. Lone atoms' binding, nearly all on metals, had a median error of 26% (0.53 eV; always guessing the measured median gives 15%), too strong in 21 of 26, with the right sign in 48 of 62 changes over 0.1 eV. Whether the flat cluster of six is the lower gave the observed wetting in 50 of 59 pairs, and wrongly said 'wets' in 9 and 'does not wet' in 0, while guessing that metals alone are wetted gets 50. No nitride, silica or passivated face was among these. The search can miss a form's lowest cluster, and the slab, its mesh or a sheet's cell can be too small. A search of twice the effort from another seed, on 25 random pairs whose surface mostly stays intact, ended over 0.1 eV lower for 8 of 129 structures and as much higher for 1 (by at most 1.2 eV, or 11% of that one's binding against free atoms). It found 6 forms that the first hadn't, and missed 3. With a denser mesh (and a metal one layer thicker) or a wider sheet, the binding per atom of 12 clusters of four against free atoms moved by at most 0.09 eV (2%). Heaped less flat moved by at most 0.11 eV (10% of its mean size), but for one case whose new search missed the lowest heap, by 2.0 eV."], "members": [{"member": "2 atoms", "note": "A reacted structure lies 3.3 eV lower in r²SCAN+rVV10. Its own record lists doubts.", "r²SCAN+rVV10": -0.66, "PBEsol": -0.65, "rev-vdW-DF2": -0.55, "HSE06+D3(BJ)": -0.75}, {"member": "3 atoms", "note": "A reacted structure lies 3.1 eV lower in r²SCAN+rVV10. Its own record lists doubts.", "r²SCAN+rVV10": -0.73, "PBEsol": -1.21, "rev-vdW-DF2": -1.12}, {"member": "4 atoms", "note": "Its own record lists doubts.", "r²SCAN+rVV10": -0.4, "PBEsol": -0.86, "rev-vdW-DF2": -0.58, "HSE06+D3(BJ)": -0.13}, {"member": "5 atoms", "note": "Its own record lists doubts.", "r²SCAN+rVV10": -2.02, "PBEsol": -2.16, "rev-vdW-DF2": -1.98}, {"member": "6 atoms", "note": "Its own record lists doubts.", "r²SCAN+rVV10": -3.25, "PBEsol": -3.41, "rev-vdW-DF2": -2.92, "HSE06+D3(BJ)": -2.66}], "agreement": {"margin": 0.05, "all methods": {"on_each_member's_sign": {"agree": 5, "disagree": 0}, "on_each_pair's_order": {"agree": 9, "disagree": 1}}, "PBEsol against r²SCAN+rVV10": {"on_each_member's_sign": {"agree": 5, "disagree": 0}, "on_each_pair's_order": {"agree": 9, "disagree": 1}, "mean_difference": -0.246, "mean_absolute_difference_as_percent_of_the_mean_size": 17.7, "mean_absolute_difference_in_changes_between_members_as_percent_of_their_mean_size": 18.4}, "rev-vdW-DF2 against r²SCAN+rVV10": {"on_each_member's_sign": {"agree": 5, "disagree": 0}, "on_each_pair's_order": {"agree": 9, "disagree": 0, "too_close_to_tell": 1}, "mean_difference": -0.018, "mean_absolute_difference_as_percent_of_the_mean_size": 14.9, "mean_absolute_difference_in_changes_between_members_as_percent_of_their_mean_size": 24.5}, "HSE06+D3(BJ) against r²SCAN+rVV10": {"on_each_member's_sign": {"agree": 3, "disagree": 0}, "on_each_pair's_order": {"agree": 3, "disagree": 0}, "mean_difference": 0.257, "mean_absolute_difference_as_percent_of_the_mean_size": 22.0, "mean_absolute_difference_in_changes_between_members_as_percent_of_their_mean_size": 23.9}}}, {"quantity": "binding of the last atom, against a lone adatom, in eV", "methods_and_checks": ["Slab DFT in our DFT code, on the lowest flat and heaped clusters that a search with learned potentials and DFT found. Each semilocal method relaxed those, and any hybrid's or VASP's values are single points. A positive binding is a gain. One that breaks or much stretches a bond of the slab counts as reacted, and is used only where no other was found, or where most clusters react. A cluster is heaped if an atom sits on top of others, or stands over 1.2 Å above one and clearly further from the slab, so an upright one counts. Any other is called flat, and can be tilted, puckered or even three-dimensional. Either may be a saddle. This method missed our own marks against measurements. In r²SCAN+rVV10, dimers' binding on metals had a median error of 47% (0.09 eV; always guessing the measured median gives 34%), too strong in 6 of 14, with the right sign in 10 of 11 changes over 0.1 eV. Lone atoms' binding, nearly all on metals, had a median error of 26% (0.53 eV; always guessing the measured median gives 15%), too strong in 21 of 26, with the right sign in 48 of 62 changes over 0.1 eV. Whether the flat cluster of six is the lower gave the observed wetting in 50 of 59 pairs, and wrongly said 'wets' in 9 and 'does not wet' in 0, while guessing that metals alone are wetted gets 50. No nitride, silica or passivated face was among these. The search can miss a form's lowest cluster, and the slab, its mesh or a sheet's cell can be too small. A search of twice the effort from another seed, on 25 random pairs whose surface mostly stays intact, ended over 0.1 eV lower for 8 of 129 structures and as much higher for 1 (by at most 1.2 eV, or 11% of that one's binding against free atoms). It found 6 forms that the first hadn't, and missed 3. With a denser mesh (and a metal one layer thicker) or a wider sheet, the binding per atom of 12 clusters of four against free atoms moved by at most 0.09 eV (2%). Heaped less flat moved by at most 0.11 eV (10% of its mean size), but for one case whose new search missed the lowest heap, by 2.0 eV."], "members": [{"member": "2 atoms", "note": "A reacted structure lies 3.3 eV lower in r²SCAN+rVV10. Its own record lists doubts.", "r²SCAN+rVV10": 3.68, "PBEsol": 3.86, "rev-vdW-DF2": 4.11, "HSE06+D3(BJ)": 3.36}, {"member": "3 atoms", "note": "A reacted structure lies 3.1 eV lower in r²SCAN+rVV10. Its own record lists doubts.", "r²SCAN+rVV10": 3.78, "PBEsol": 4.13, "rev-vdW-DF2": 4.12}, {"member": "4 atoms", "note": "Its own record lists doubts.", "r²SCAN+rVV10": 4.29, "PBEsol": 4.69, "rev-vdW-DF2": 4.47}, {"member": "5 atoms", "note": "Its own record lists doubts.", "r²SCAN+rVV10": 4.98, "PBEsol": 5.07, "rev-vdW-DF2": 5.18}, {"member": "6 atoms", "note": "Its own record lists doubts.", "r²SCAN+rVV10": 5.65, "PBEsol": 5.71, "rev-vdW-DF2": 5.39}], "agreement": {"margin": 0.05, "all methods": {"on_each_member's_sign": {"agree": 5, "disagree": 0}, "on_each_pair's_order": {"agree": 9, "disagree": 0, "too_close_to_tell": 1}}, "PBEsol against r²SCAN+rVV10": {"on_each_member's_sign": {"agree": 5, "disagree": 0}, "on_each_pair's_order": {"agree": 10, "disagree": 0}, "mean_difference": 0.216, "mean_absolute_difference_as_percent_of_the_mean_size": 4.8, "mean_absolute_difference_in_changes_between_members_as_percent_of_their_mean_size": 18.3}, "rev-vdW-DF2 against r²SCAN+rVV10": {"on_each_member's_sign": {"agree": 5, "disagree": 0}, "on_each_pair's_order": {"agree": 9, "disagree": 0, "too_close_to_tell": 1}, "mean_difference": 0.178, "mean_absolute_difference_as_percent_of_the_mean_size": 6.3, "mean_absolute_difference_in_changes_between_members_as_percent_of_their_mean_size": 30.0}}}, {"quantity": "energy per atom over the bulk metal, in eV", "methods_and_checks": ["Slab DFT in our DFT code, on the lowest flat and heaped clusters that a search with learned potentials and DFT found. Each semilocal method relaxed those, and any hybrid's or VASP's values are single points. A positive binding is a gain. One that breaks or much stretches a bond of the slab counts as reacted, and is used only where no other was found, or where most clusters react. A cluster is heaped if an atom sits on top of others, or stands over 1.2 Å above one and clearly further from the slab, so an upright one counts. Any other is called flat, and can be tilted, puckered or even three-dimensional. Either may be a saddle. This method missed our own marks against measurements. In r²SCAN+rVV10, dimers' binding on metals had a median error of 47% (0.09 eV; always guessing the measured median gives 34%), too strong in 6 of 14, with the right sign in 10 of 11 changes over 0.1 eV. Lone atoms' binding, nearly all on metals, had a median error of 26% (0.53 eV; always guessing the measured median gives 15%), too strong in 21 of 26, with the right sign in 48 of 62 changes over 0.1 eV. Whether the flat cluster of six is the lower gave the observed wetting in 50 of 59 pairs, and wrongly said 'wets' in 9 and 'does not wet' in 0, while guessing that metals alone are wetted gets 50. No nitride, silica or passivated face was among these. The search can miss a form's lowest cluster, and the slab, its mesh or a sheet's cell can be too small. A search of twice the effort from another seed, on 25 random pairs whose surface mostly stays intact, ended over 0.1 eV lower for 8 of 129 structures and as much higher for 1 (by at most 1.2 eV, or 11% of that one's binding against free atoms). It found 6 forms that the first hadn't, and missed 3. With a denser mesh (and a metal one layer thicker) or a wider sheet, the binding per atom of 12 clusters of four against free atoms moved by at most 0.09 eV (2%). Heaped less flat moved by at most 0.11 eV (10% of its mean size), but for one case whose new search missed the lowest heap, by 2.0 eV."], "members": [{"member": "2 atoms", "note": "A reacted structure lies 3.3 eV lower in r²SCAN+rVV10. Its own record lists doubts.", "r²SCAN+rVV10": 5.33, "PBEsol": 5.34, "rev-vdW-DF2": 5.09}, {"member": "3 atoms", "note": "A reacted structure lies 3.1 eV lower in r²SCAN+rVV10. Its own record lists doubts.", "r²SCAN+rVV10": 4.68, "PBEsol": 4.61, "rev-vdW-DF2": 4.4}, {"member": "4 atoms", "note": "Its own record lists doubts.", "r²SCAN+rVV10": 4.23, "PBEsol": 4.1, "rev-vdW-DF2": 3.97}, {"member": "5 atoms", "note": "Its own record lists doubts.", "r²SCAN+rVV10": 3.82, "PBEsol": 3.72, "rev-vdW-DF2": 3.57}, {"member": "6 atoms", "note": "Its own record lists doubts.", "r²SCAN+rVV10": 3.44, "PBEsol": 3.36, "rev-vdW-DF2": 3.27}], "agreement": {"margin": 0.04, "all methods": {"on_each_member's_sign": {"agree": 5, "disagree": 0}, "on_each_pair's_order": {"agree": 10, "disagree": 0}}, "PBEsol against r²SCAN+rVV10": {"on_each_member's_sign": {"agree": 5, "disagree": 0}, "on_each_pair's_order": {"agree": 10, "disagree": 0}, "mean_difference": -0.074, "mean_absolute_difference_as_percent_of_the_mean_size": 1.8, "mean_absolute_difference_in_changes_between_members_as_percent_of_their_mean_size": 6.7}, "rev-vdW-DF2 against r²SCAN+rVV10": {"on_each_member's_sign": {"agree": 5, "disagree": 0}, "on_each_pair's_order": {"agree": 10, "disagree": 0}, "mean_difference": -0.24, "mean_absolute_difference_as_percent_of_the_mean_size": 5.6, "mean_absolute_difference_in_changes_between_members_as_percent_of_their_mean_size": 5.2}}}]}